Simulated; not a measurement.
{"formula": "As8Te9", "space_group": "R-3m", "property": "phonon spectrum", "method": {"name": "harmonic phonons by finite displacements in r²SCAN+rVV10", "program": "Our DFT code for the forces and phonopy 4.13 for the interpolation, with our own scripts for the force constants and sums", "known_error": "In our tests of r²SCAN, 11 of 136 crystals with a measured structure had an imaginary mode, and in 7 crystals whose lowest mode was at 20i to 73i cm⁻¹, VASP's lay within 9 cm⁻¹ of it."}, "notes": ["The force constants are from frozen waves at 4 distinct wavevectors, on a superlattice that is at least 8 Å across. The softest waves were calculated again with more k-points.", "The electrons are smeared by 0.15 eV, which weakens any anomaly that comes from the Fermi surface.", "The zone's boundary is listed only where a wave doubles the cell.", "The k-points can move a metal's low modes far: in our tests a denser mesh raised one by half in one metal, and made a large imaginary one real in another.", "The dispersion's lines are in the reciprocal axes of the conventional cell, and run from Γ up to the wave that doubles the primitive cell. A point with * is interpolated, which is least sure for the lowest branches, and can make a real mode imaginary. On a superlattice under 10 Å across, a low mode with * can be off by half or more, as one was in our test of HfVGe.", "A negative frequency is an imaginary one.", "Wavevectors q are in the reciprocal axes of the conventional cell.", "The values leave out spin–orbit coupling."], "caution": "Some of these results are doubtful; see the notes after them.", "structure": {"cell": {"a": 4.025, "c": 98.852}, "sites": [["As", "6c", 0, 0, 0.1202], ["As", "6c", 0, 0, 0.1729], ["As", "6c", 0, 0, 0.3521], ["As", "6c", 0, 0, 0.4159], ["Te", "3a", 0, 0, 0], ["Te", "6c", 0, 0, 0.0664], ["Te", "6c", 0, 0, 0.232], ["Te", "6c", 0, 0, 0.2984], ["Te", "6c", 0, 0, 0.4697]], "relaxed_in": "r²SCAN+rVV10", "starting_structure": "a guess, made by putting other elements into another crystal's structure, and relaxing or resizing it with learned potentials"}, "values": {"has_imaginary_modes": null, "highest_frequency_cm-1": 226, "optical_frequencies_at_gamma_cm-1": [12, 12, 13, 13, 21, 22, 29, 29, 49, 49, 52, 53, 53, 55, 55, 60, 60, 73, 77, 78, 84, 84, 84, 84, 108, 108, 108, 108, 110, 110, 121, 126, 126, 130, 130, 132, 132, 132, 132, 177, 178, 178, 190, 194, 205, 205, 208, 226], "frequencies_at_zone_boundary_cm-1": {"q = (0, 1/2, 1)": [-24, -20, -14, 49, 55, 57, 68, 69, 71, 74, 76, 76, 76, 80, 81, 82, 82, 82, 86, 87, 90, 91, 94, 95, 100, 100, 107, 107, 109, 110, 111, 113, 116, 118, 119, 120, 120, 120, 121, 124, 125, 126, 141, 141, 145, 149, 150, 188, 190, 192, 198], "q = (1/2, 0, 1/2)": [-24, -21, -14, 51, 56, 57, 68, 70, 72, 73, 76, 76, 77, 80, 81, 82, 82, 82, 87, 88, 90, 91, 95, 95, 100, 101, 107, 108, 109, 111, 112, 113, 116, 118, 120, 120, 121, 121, 121, 123, 125, 126, 141, 143, 146, 147, 151, 188, 190, 192, 198], "q = (0, 0, 3/2)": [8, 8, 8, 8, 12, 12, 14, 14, 26, 34, 34, 51, 51, 52, 52, 52, 55, 55, 57, 57, 74, 74, 78, 78, 79, 89, 89, 108, 108, 108, 108, 110, 110, 122, 126, 126, 130, 130, 131, 131, 132, 132, 178, 178, 185, 186, 194, 205, 205, 208, 226]}, "dispersion_cm-1": {"(ζ, 0, 0)": {"ζ = 0": [0, 0, 0, 12, 12, 13, 13, 21, 22, 29, 29, 49, 49, 52, 53, 53, 55, 55, 60, 60, 73, 77, 78, 84, 84, 84, 84, 108, 108, 108, 108, 110, 110, 121, 126, 126, 130, 130, 132, 132, 132, 132, 177, 178, 178, 190, 194, 205, 205, 208, 226], "ζ = 3/4*": [35, 40, 42, 52, 53, 55, 56, 58, 60, 61, 61, 63, 63, 64, 76, 77, 78, 82, 83, 87, 91, 92, 94, 96, 99, 102, 105, 105, 105, 106, 108, 110, 110, 112, 115, 115, 119, 123, 126, 140, 142, 143, 163, 163, 165, 168, 170, 172, 174, 175, 205], "ζ = 3/2": [-24, -20, -14, 49, 55, 57, 68, 69, 71, 74, 76, 76, 76, 80, 81, 82, 82, 82, 86, 87, 90, 91, 94, 95, 100, 100, 107, 107, 109, 110, 111, 113, 116, 118, 119, 120, 120, 120, 121, 124, 125, 126, 141, 141, 145, 149, 150, 188, 190, 192, 198]}, "(ζ, ζ, 0)": {"ζ = 0": [0, 0, 0, 12, 12, 13, 13, 21, 22, 29, 29, 49, 49, 52, 53, 53, 55, 55, 60, 60, 73, 77, 78, 84, 84, 84, 84, 108, 108, 108, 108, 110, 110, 121, 126, 126, 130, 130, 132, 132, 132, 132, 177, 178, 178, 190, 194, 205, 205, 208, 226], "ζ = 1/3*": [52, 52, 53, 54, 54, 54, 81, 81, 81, 81, 84, 85, 92, 92, 95, 95, 95, 97, 99, 99, 100, 103, 104, 105, 105, 106, 106, 106, 106, 108, 108, 109, 109, 114, 114, 126, 126, 127, 128, 138, 138, 138, 139, 142, 142, 143, 143, 144, 144, 160, 161], "ζ = 1/2": [-24, -20, -14, 49, 55, 57, 68, 69, 71, 74, 76, 76, 76, 80, 81, 82, 82, 82, 86, 87, 90, 91, 94, 95, 100, 100, 107, 107, 109, 110, 111, 113, 116, 118, 119, 120, 120, 120, 121, 124, 125, 126, 141, 141, 145, 149, 150, 188, 190, 192, 198]}, "(0, 0, ζ)": {"ζ = 0": [0, 0, 0, 12, 12, 13, 13, 21, 22, 29, 29, 49, 49, 52, 53, 53, 55, 55, 60, 60, 73, 77, 78, 84, 84, 84, 84, 108, 108, 108, 108, 110, 110, 121, 126, 126, 130, 130, 132, 132, 132, 132, 177, 178, 178, 190, 194, 205, 205, 208, 226], "ζ = 3/4*": [5, 5, 6, 10, 10, 14, 14, 17, 25, 32, 32, 50, 50, 52, 53, 53, 55, 55, 59, 59, 73, 76, 78, 80, 80, 88, 88, 108, 108, 108, 108, 110, 110, 121, 126, 126, 130, 130, 131, 131, 132, 132, 178, 178, 180, 189, 194, 205, 205, 208, 226], "ζ = 3/2": [8, 8, 8, 8, 12, 12, 14, 14, 26, 34, 34, 51, 51, 52, 52, 52, 55, 55, 57, 57, 74, 74, 78, 78, 79, 89, 89, 108, 108, 108, 108, 110, 110, 122, 126, 126, 130, 130, 131, 131, 132, 132, 178, 178, 185, 186, 194, 205, 205, 208, 226]}}, "density_of_states": {"bin_width_cm-1": 20, "percent_of_modes": [1, 4, 9, 13, 19, 26, 10, 8, 6, 3, 1, 0], "percent_imaginary": 0.3}, "mean_frequency_cm-1": null, "zero_point_energy_meV_per_atom": null, "vibrational_entropy_J_per_K_mol_atoms": null, "isochoric_heat_capacity_J_per_K_mol_atoms": null}, "ground_state": {"method": "r²SCAN+rVV10", "program": "our DFT code", "energy_above_hull_meV_per_atom": 31, "magnetic_order": "none"}, "notes_on_the_results": {"notes": ["It isn't settled whether any mode is imaginary. The lowest calculated mode is 24i cm⁻¹ at q = (0, 1/2, 1). That mode's stiffness is within the calculation's noise of zero. It has 90% of its kinetic energy on As and 10% on Te, and moves the atoms mostly along c. As moves furthest.", "The sums over the modes don't count as values, since they need every mode to be real, which is in doubt. With every imaginary mode, which is 0.3% of all, taken as a real one of the same size, the sums over the zone give a mean frequency of 103 cm⁻¹, a zero-point energy of 19.2 meV per atom, and at 298 K an entropy of 44.8 and a heat capacity of 24.4 J/(K·mol of atoms).", "It's calculated as a metal, without LO–TO splitting, so if the real crystal has a gap, the top of each band of modes may be too low.", "The remaining notes are on the crystal's structure and ground state.", "Learned potentials relaxed some other structures of this formula and put them higher, and DFT didn't calculate them, so one may still be lower."]}, "run_times": {"this_property": ["Our DFT code, r²SCAN+rVV10 single point, 83 runs: from 15 s (17 atoms, 200 k-points) to 3.1 min (34 atoms, 196 k-points) on 16 vCPUs (AMD EPYC), summing to 2.3 h.", "phonopy, phonon spectrum and thermal properties from given force constants (17 atoms): 3 s on 4 vCPUs (Intel Xeon).", "phonopy, phonon density of states from given force constants (17 atoms): 2 s on 4 vCPUs (Intel Xeon).", "phonopy, phonon dispersion from given force constants (17 atoms): 2 s on 4 vCPUs (Intel Xeon).", "Together these used 38 vCPU-hours."]}}